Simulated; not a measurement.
{"material": "Pnma GdGaO₃(100) on Pnma YScO₃(100)", "family": "junctions of semiconductors and insulators", "design": {"substrate": "YScO3", "film": "GdGaO3", "fit": 1}, "method": "One abrupt interface between two stoichiometric slabs in vacuum, at 0 K, with the film strained to the substrate. Indices are on the axes of each space group's standard setting. Each crystal was relaxed beforehand in r²SCAN+rVV10 in VASP. The learned potential PET-MAD ranked its faces and endings, and with D3 chose the arrangement, and but for magnetic metals and some other magnets set the film's thinning and inner displacements and each slab's far face, which DFT holds as they are. r²SCAN+rVV10 in our DFT code (PAW, 480 eV, dipole correction) relaxed up to 6 Å on each side of the interface, and the same atoms of each slab alone, for up to three pairs of endings. The values are those of the pair with the highest work of separation less the cost of its two cuts, which is the potential's less what the bare slabs gain in DFT. Band edges are those of the unstrained bulk crystals in HSE06, plus any spin–orbit shift from r²SCAN in VASP, lined up by the atoms' potentials in each slab's middle, and followed to the interface along any field there.", "check_against_measurements": {"summary": "The valence offsets were compared with published measurements on 103 pairs, whatever face was measured, and the conduction offsets on 40, many of them derived from measured gaps. They were 0.91 and 0.93 eV off (root mean square). Half of the valence offsets were within 0.38 eV, but 19 missed by over 1 eV, and the worst by 3.9 eV. Sorted afterwards, those with a face that is said to be made neutral by a partly filled plane, or with a warning of a field, did no better than predicting no change, and those with a gap of over 6 eV were about 1.2 eV off. The work and the dipole are unchecked. About a fifth of the library was added after this comparison: most of its magnets, ordered alloys and semimetals, every crystal of over 24 atoms, and those with Pr, Nd or a noble gas.", "properties": {"valence offset": {"bar": "missed, with a mean error in a change of 0.92 eV, against a bar of 0.35 and 1.76 for predicting no change", "least_change_taken_as_resolved": "0.95 eV"}, "conduction offset": {"bar": "missed, with a mean error in a change of 0.70 eV, against a bar of 0.35 and 1.42 for predicting no change", "least_change_taken_as_resolved": "0.95 eV"}}}, "known_limit": "Where our DFT code holds a lanthanide's 4f shell in the core, it uses pslibrary's PAW files with an added f projector. That projector was set by agreement with VASP, so a repeat in VASP isn't wholly independent.", "warnings": ["The 4f electrons of Gd are held in the core, as for a trivalent atom, by pslibrary's PAW files with an added f projector that was set by agreement with VASP.", "Nothing tests how far the two crystals would react in time, or whether this interface could be grown. Other faces, endings or oxygen contents can give very different values."], "substrate": {"formula": "YScO3", "space_group": "Pnma", "lattice_lengths_A": [5.715, 7.888, 5.417], "face": "(100)", "cells_in_the_ending": 1, "outer_planes_before_relaxing": "O₂, YO at 0.8 Å, Sc₂ at 1.1 Å, YO at 1.4 Å", "on_the_relaxed_bare_face": "each element's outermost atom lies at a depth of 0.0 Å for O, 0.7 Å for Y and 0.9 Å for Sc", "hse06_gap_eV": 6.3, "r2scan_rvv10_gap_without_spin_orbit_coupling_eV": 5.03, "spin_orbit_coupling_included": true, "bare_ionisation_energy_eV": 7.09, "bare_electron_affinity_eV": 0.79}, "film": {"formula": "GdGaO3", "space_group": "Pnma", "lattice_lengths_A": [5.528, 7.578, 5.285], "face": "(100)", "cells_in_the_ending": 1, "outer_planes_before_relaxing": "O₂, GdO at 0.8 Å, Ga₂O at 1.2 Å, Gd at 1.5 Å", "on_the_relaxed_bare_face": "each element's outermost atom lies at a depth of 0.0 Å for O, 0.7 Å for Gd and 0.9 Å for Ga", "note": "The lattice lengths are the unstrained crystal's, and the bare levels the strained film's.", "hse06_gap_eV": 5.82, "r2scan_rvv10_gap_without_spin_orbit_coupling_eV": 4.77, "spin_orbit_coupling_included": true, "bare_ionisation_energy_eV": 8.0, "bare_electron_affinity_eV": 2.17}, "fit": "1 cell of GdGaO₃(100) on 1 of YScO₃(100), with [001] along [001], in 42.7 Å² and 140 atoms; the film is strained by +4.1% and +2.5% in the plane and −2.6% along its normal", "values": {"valence_offset_eV": -0.27, "conduction_offset_eV": -0.75, "work_of_separation_J_per_m2": 3.31, "shortest_distance_across_A": 1.98, "interface_dipole_eV": 0.64, "alignment": "staggered (type II), with the lower conduction edge in GdGaO₃ and the higher valence edge in YScO₃"}, "standard_errors": {}, "definitions": {"valence_offset_eV": "The film's valence edge less the substrate's.", "conduction_offset_eV": "The film's conduction edge less the substrate's.", "work_of_separation_J_per_m2": "The energy to part the interface into two relaxed slabs, with the film still strained.", "shortest_distance_across_A": "The shortest distance between an atom of the substrate and one of the film.", "interface_dipole_eV": "How far joining raises the film's levels against the substrate's, from where a common vacuum level puts them."}, "search": ["the learned potential PET-MAD, with D3's dispersion, relaxed 32 placings, and has a work of separation of 3.40 J/m² for this one", "YScO₃ ends, before relaxing and in one cell of its face, in O₂, YO at 0.8 Å, Sc₂ at 1.1 Å, YO at 1.4 Å", "GdGaO₃ ends, before relaxing and in one cell of its face, in O₂, GdO at 0.8 Å, Ga₂O at 1.2 Å, Gd at 1.5 Å", "the potential has no spin, and was given Y in place of Gd"], "other_endings": [], "bonding": "shortest distance across 1.98 Å (Ga–O, the film's atom first); contacts within 1.17 times their covalent radii and 0.7 Å of both atoms' shortest: Ga–O 4.7 per nm² at 1.98 Å, O–Sc 4.7 per nm² at 2.09 Å, O–Y 7.0 per nm² at 2.32–2.47 Å, Gd–O 7.0 per nm² at 2.34–2.59 Å", "structure": {"cell_A": [[5.417, 0.0, 0.0], [0.0, 7.888, 0.0], [0.0, 0.0, 51.2]], "symbols": "O O Y O Sc Sc O Y O O O O Y O Sc Sc O Y O O O O Y O Sc Sc O Y O O O O Y O Sc Sc O Y O O O O Y O Sc Sc O Y O O O O Y O Sc Sc O Y O O O O Y O Sc Sc O Y O O O O Gd O Ga Ga O Gd O O O O Gd O Ga Ga O Gd O O O O Gd O Ga Ga O Gd O O O O Gd O Ga Ga O Gd O O O O Gd O Ga Ga O Gd O O O O Gd O Ga Ga O Gd O O O O Gd O Ga Ga O Gd O O", "substrate_atoms": 70, "positions_from_the_learned_potential_A": [[3.43, 3.81, 6.8], [3.43, 0.14, 6.8], [2.8, 5.92, 7.47], [0.57, 1.97, 7.25], [5.25, 0.12, 7.66], [5.25, 3.83, 7.66], [4.91, 5.92, 7.81], [2.65, 1.98, 7.81], [1.57, 4.49, 8.76], [1.57, 7.35, 8.76], [4.4, 3.44, 9.4], [4.4, 0.51, 9.4], [0.15, 5.92, 10.07], [1.99, 1.97, 10.08], [2.67, 0.02, 10.44], [2.67, 3.92, 10.44], [3.39, 5.92, 10.69], [5.3, 1.97, 10.83], [1.04, 4.48, 11.59], [1.05, 7.35, 11.59], [3.73, 3.41, 12.2], [3.73, 0.53, 12.2], [2.61, 5.92, 12.94], [0.7, 1.97, 12.97], [0.0, 0.0, 13.3], [0.0, 3.94, 13.3], [4.71, 5.92, 13.62], [2.81, 1.97, 13.66], [1.68, 4.48, 14.4], [1.68, 7.36, 14.4], [4.39, 3.41, 15.05], [4.39, 0.53, 15.05], [0.1, 5.92, 15.79], [2.01, 1.97, 15.83], [2.71, 0.0, 16.16], [2.71, 3.94, 16.16], [3.41, 5.92, 16.48], [5.31, 1.97, 16.52], [1.03, 4.48, 17.26], [1.03, 7.36, 17.26], [3.73, 3.41, 17.91], [3.73, 0.53, 17.91], [2.61, 5.92, 18.65], [0.7, 1.97, 18.69], [0.0, 0.0, 19.01], [0.0, 3.94, 19.01], [4.71, 5.92, 19.34], [2.81, 1.97, 19.38], [1.68, 4.48, 20.12], [1.68, 7.36, 20.12], [4.39, 3.41, 20.75], [4.39, 0.54, 20.75], [0.11, 5.92, 21.51], [2.01, 1.97, 21.54], [2.72, 7.88, 21.86], [2.72, 3.95, 21.86], [3.42, 5.92, 22.2], [5.31, 1.97, 22.21], [1.05, 4.48, 22.97], [1.05, 7.35, 22.97], [3.76, 3.41, 23.58], [3.76, 0.54, 23.58], [2.62, 5.91, 24.39], [0.69, 1.97, 24.4], [0.0, 7.89, 24.69], [0.0, 3.94, 24.69], [4.76, 5.92, 25.01], [2.82, 1.97, 25.07], [1.69, 4.42, 25.83], [1.69, 7.4, 25.83], [0.98, 4.08, 44.4], [0.97, 7.75, 44.4], [0.25, 1.97, 43.67], [3.31, 5.92, 43.75], [2.61, 7.74, 43.47], [2.61, 4.09, 43.46], [2.38, 1.97, 43.4], [0.09, 5.92, 43.41], [4.29, 3.52, 42.53], [4.3, 0.42, 42.53], [1.66, 4.39, 41.85], [1.66, 7.44, 41.85], [2.88, 1.97, 41.2], [4.85, 5.91, 41.09], [0.0, 7.84, 40.91], [0.0, 3.99, 40.91], [0.57, 1.97, 40.83], [2.64, 5.91, 40.55], [3.87, 3.48, 39.75], [3.87, 0.46, 39.75], [1.13, 4.42, 39.32], [1.13, 7.41, 39.32], [5.32, 1.97, 38.47], [3.28, 5.92, 38.35], [2.71, 7.89, 38.19], [2.71, 3.94, 38.19], [2.14, 1.97, 38.03], [0.1, 5.92, 37.91], [4.29, 3.47, 37.06], [4.3, 0.48, 37.06], [1.59, 4.42, 36.63], [1.59, 7.41, 36.63], [2.81, 1.97, 35.78], [4.85, 5.91, 35.66], [0.0, 7.89, 35.5], [0.0, 3.94, 35.5], [0.57, 1.97, 35.34], [2.61, 5.91, 35.22], [3.84, 3.47, 34.37], [3.84, 0.47, 34.37], [1.13, 4.42, 33.93], [1.13, 7.41, 33.94], [5.32, 1.97, 33.08], [3.28, 5.92, 32.97], [2.71, 7.89, 32.81], [2.71, 3.94, 32.81], [2.14, 1.97, 32.65], [0.1, 5.92, 32.53], [4.29, 3.47, 31.68], [4.3, 0.48, 31.68], [1.59, 4.4, 31.24], [1.59, 7.43, 31.24], [2.8, 1.97, 30.42], [4.85, 5.92, 30.32], [5.41, 7.89, 30.13], [5.41, 3.95, 30.13], [0.58, 1.97, 29.97], [2.62, 5.92, 29.86], [3.79, 3.49, 29.04], [3.79, 0.45, 29.04], [1.09, 4.39, 28.53], [1.1, 7.44, 28.53], [5.3, 1.97, 27.78], [3.32, 5.91, 27.68], [2.72, 7.88, 27.44], [2.72, 3.95, 27.44], [2.08, 1.97, 27.26], [0.09, 5.92, 27.19], [4.31, 3.44, 26.38], [4.3, 0.5, 26.38]], "relaxed_positions_A": [[3.43, 3.81, 6.8], [3.43, 0.14, 6.8], [2.8, 5.92, 7.47], [0.57, 1.97, 7.25], [5.25, 0.12, 7.66], [5.25, 3.83, 7.66], [4.91, 5.92, 7.81], [2.65, 1.98, 7.81], [1.57, 4.49, 8.76], [1.57, 7.35, 8.76], [4.4, 3.44, 9.4], [4.4, 0.51, 9.4], [0.15, 5.92, 10.07], [1.99, 1.97, 10.08], [2.67, 0.02, 10.44], [2.67, 3.92, 10.44], [3.39, 5.92, 10.69], [5.3, 1.97, 10.83], [1.04, 4.48, 11.59], [1.05, 7.35, 11.59], [3.73, 3.41, 12.2], [3.73, 0.53, 12.2], [2.61, 5.92, 12.94], [0.7, 1.97, 12.97], [0.0, 0.0, 13.3], [0.0, 3.94, 13.3], [4.71, 5.92, 13.62], [2.81, 1.97, 13.66], [1.68, 4.48, 14.4], [1.68, 7.36, 14.4], [4.39, 3.41, 15.05], [4.39, 0.53, 15.05], [0.1, 5.92, 15.79], [2.01, 1.97, 15.83], [2.71, 0.0, 16.16], [2.71, 3.94, 16.16], [3.41, 5.92, 16.48], [5.31, 1.97, 16.52], [1.03, 4.48, 17.26], [1.03, 7.36, 17.26], [3.73, 3.41, 17.91], [3.73, 0.53, 17.91], [2.61, 5.92, 18.65], [0.7, 1.97, 18.69], [0.0, 0.0, 19.01], [0.0, 3.94, 19.01], [4.71, 5.92, 19.34], [2.81, 1.97, 19.38], [1.68, 4.48, 20.12], [1.68, 7.36, 20.12], [4.39, 3.41, 20.76], [4.39, 0.53, 20.76], [0.11, 5.92, 21.5], [2.01, 1.97, 21.55], [2.72, 7.88, 21.86], [2.72, 3.95, 21.86], [3.42, 5.92, 22.21], [5.31, 1.97, 22.22], [1.05, 4.48, 22.97], [1.05, 7.35, 22.97], [3.75, 3.4, 23.58], [3.75, 0.54, 23.58], [2.62, 5.91, 24.39], [0.68, 1.97, 24.43], [-0.0, 7.88, 24.69], [-0.0, 3.95, 24.69], [4.76, 5.92, 25.0], [2.81, 1.97, 25.08], [1.68, 4.41, 25.83], [1.68, 7.42, 25.83], [0.98, 4.08, 44.43], [0.97, 7.75, 44.43], [0.25, 1.97, 43.7], [3.31, 5.92, 43.78], [2.61, 7.74, 43.5], [2.61, 4.09, 43.5], [2.38, 1.97, 43.43], [0.09, 5.92, 43.44], [4.29, 3.52, 42.56], [4.3, 0.42, 42.56], [1.66, 4.39, 41.88], [1.66, 7.44, 41.88], [2.88, 1.97, 41.23], [4.85, 5.91, 41.12], [0.0, 7.84, 40.94], [0.0, 3.99, 40.94], [0.57, 1.97, 40.86], [2.64, 5.91, 40.58], [3.87, 3.48, 39.79], [3.87, 0.46, 39.79], [1.13, 4.42, 39.35], [1.13, 7.41, 39.35], [5.32, 1.97, 38.5], [3.28, 5.92, 38.38], [2.71, 7.89, 38.22], [2.71, 3.94, 38.22], [2.14, 1.97, 38.06], [0.1, 5.91, 37.94], [4.29, 3.47, 37.09], [4.3, 0.48, 37.09], [1.59, 4.42, 36.66], [1.59, 7.41, 36.66], [2.81, 1.97, 35.81], [4.85, 5.91, 35.69], [0.0, 7.89, 35.53], [0.0, 3.94, 35.53], [0.57, 1.97, 35.37], [2.61, 5.91, 35.25], [3.84, 3.47, 34.4], [3.84, 0.47, 34.4], [1.13, 4.42, 33.97], [1.13, 7.41, 33.97], [5.32, 1.97, 33.12], [3.28, 5.92, 33.0], [2.71, 7.89, 32.84], [2.71, 3.94, 32.84], [2.14, 1.97, 32.68], [0.1, 5.91, 32.56], [4.29, 3.47, 31.71], [4.3, 0.48, 31.71], [1.59, 4.38, 31.27], [1.59, 7.45, 31.27], [2.79, 1.97, 30.43], [4.89, 5.92, 30.31], [5.42, 7.89, 30.16], [5.42, 3.94, 30.16], [0.54, 1.97, 30.01], [2.64, 5.92, 29.88], [3.82, 3.52, 29.06], [3.82, 0.42, 29.06], [1.11, 4.36, 28.56], [1.11, 7.47, 28.56], [5.32, 1.97, 27.78], [3.28, 5.92, 27.67], [2.72, 7.88, 27.45], [2.72, 3.95, 27.45], [2.12, 1.97, 27.29], [0.09, 5.92, 27.22], [4.3, 3.46, 26.38], [4.3, 0.48, 26.38]], "largest_force_eV_per_A": 0.017}, "run_times": ["structure search with the learned potential PET-MAD and D3 (140 atoms): 212 s on 16 vCPUs (AMD EPYC).", "r²SCAN+rVV10 potentials and edges of a bulk crystal in our DFT code (20 atoms): 13 s on 16 vCPUs (AMD EPYC).", "HSE06 band edges of a bulk crystal in our DFT code (20 atoms): 14 s on 60 vCPUs (AMD EPYC).", "r²SCAN+rVV10 potentials and edges of a bulk crystal in our DFT code (20 atoms): 6 s on 16 vCPUs (AMD EPYC).", "HSE06 band edges of a bulk crystal in our DFT code (20 atoms): 21 s on 60 vCPUs (AMD EPYC).", "r²SCAN+rVV10 relaxation of a slab in our DFT code, 2 runs (70 to 140 atoms): 86 to 492 s each on 16 vCPUs (AMD EPYC).", "r²SCAN+rVV10 single point of a slab in our DFT code, 2 runs (70 to 140 atoms): 48 to 326 s each on 16 vCPUs (AMD EPYC).", "r²SCAN+rVV10 relaxation of a slab in our DFT code (70 atoms): 46 s on 16 vCPUs (AMD EPYC).", "r²SCAN+rVV10 single point of a slab in our DFT code (70 atoms): 33 s on 16 vCPUs (AMD EPYC)."]}